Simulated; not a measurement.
{"property": "segregation of a dopant, solute or vacancy to a planar fault", "host": "GaN", "host_structure": "wurtzite", "fault": "I1 stacking fault on (0 0 0 1)", "guest": "Sn on a site of Ga, at a charge of +1", "series": ["Guests on sites of Ga at the I1 stacking fault on (0 0 0 1) in wurtzite GaN"], "definition": "A segregation energy is that of the cell with the guest at a site, less that with it at the reference, 11.3 Å from the fault's middle. A negative one means that the fault binds the guest. The cell has a uniform background of opposite charge, and no free carriers. The record is for this charge alone, which needn't be the stable one. The fault is polar: in r²SCAN an electron's potential energy steps by −0.092 eV across it, as the height rises towards the cation face. So a positive guest lies 0.092 eV higher anywhere above the fault, until free carriers screen the step. Its energies are shifted to count from the crystal on the other side, with the repeated cell's own field taken out. Every method takes r²SCAN's step, so they agree more than they otherwise would.", "method": "r²SCAN, with plane waves and PAW, in a fixed periodic cell of 216 sites, in which the faults lie 23 Å apart and the guest 11.0 Å from its images. The learned potential PET-MAD, which knows no charge, relaxed 24 starts, with the guest or its neighbours pushed off each site. r²SCAN relaxed every atom, from each ideal site, shaken and without symmetry. The plane waves faded out smoothly about a cutoff of 510 eV, with Gaussian smearing of 0.01 eV, and energies are taken to zero width. The k-mesh was 2×2×1, shifted off Γ. The DFT code's search for lower electronic states ran on each final structure, and included magnetic ones. HSE06 and PBEsol repeated the main sites as single points on r²SCAN's structures, at 480 and 480 eV. The structures were scaled by 1.000 for PBEsol, which brings the pure host to that functional's own volume. There is no spin–orbit coupling, and no vibration or temperature. Neighbours are listed out to 2.37 Å, or to 1.22 times the nearest one's distance if that is more.", "known_errors": "No segregation energy has been checked against a measurement. Wider or longer cells moved ten guests' energies by 0.003 eV (3%) on average, and at most by 0.019. A search with about three times the starts, and harder shakes, changed one of 32 cases drawn at random by over 0.01 eV: an interstitial H, by 0.08. None of those guests had a lone pair.", "segregation_energy_on_the_site_nearest_the_fault's_middle_eV": {"r2SCAN": 0.013, "HSE06": 0.008, "PBEsol": 0.015}, "agreement": "A method is within 0.01 of zero, so the sign is unsure. They span 0.007, or 58% of their mean size.", "lowest_site_near_the_fault": {"height_ang": -3.57, "segregation_energy_eV": {"r2SCAN": -0.001, "HSE06": -0.004, "PBEsol": 0.002}}, "sites": [{"height_ang": -0.98, "segregation_energy_eV": {"r2SCAN": 0.013, "HSE06": 0.008, "PBEsol": 0.015}, "r2SCAN": {"without_the_guest": {"stacking": "cubic", "neighbours_ang": "3 N at 1.946, 1 N at 1.955", "bader_charge_e": 1.66}, "neighbours_ang": "3 N at 2.042, 1 N at 2.054", "move_off_the_site_ang": 0.01, "bader_charge_e": 2.05, "gap_on_a_mesh_that_misses_the_band_edges_eV": 2.8}}, {"height_ang": 1.62, "segregation_energy_eV": {"r2SCAN": 0.095, "HSE06": 0.094, "PBEsol": 0.094}, "r2SCAN": {"without_the_guest": {"stacking": "hexagonal", "neighbours_ang": "3 N at 1.947, 1 N at 1.953", "bader_charge_e": 1.66}, "neighbours_ang": "3 N at 2.045, 1 N at 2.050", "move_off_the_site_ang": 0.01, "bader_charge_e": 2.04, "gap_on_a_mesh_that_misses_the_band_edges_eV": 2.77}}, {"height_ang": -3.57, "segregation_energy_eV": {"r2SCAN": -0.001, "HSE06": -0.004, "PBEsol": 0.002}, "r2SCAN": {"without_the_guest": {"stacking": "hexagonal", "neighbours_ang": "3 N at 1.946, 1 N at 1.953", "bader_charge_e": 1.67}, "neighbours_ang": "3 N at 2.043, 1 N at 2.053", "move_off_the_site_ang": 0.01, "bader_charge_e": 2.05, "gap_on_a_mesh_that_misses_the_band_edges_eV": 2.85}}, {"height_ang": 4.21, "segregation_energy_eV": {"r2SCAN": 0.096}, "r2SCAN": {"without_the_guest": {"stacking": "hexagonal", "neighbours_ang": "3 N at 1.946, 1 N at 1.953", "bader_charge_e": 1.67}, "neighbours_ang": "3 N at 2.043, 1 N at 2.052", "move_off_the_site_ang": 0.01, "bader_charge_e": 2.05, "gap_on_a_mesh_that_misses_the_band_edges_eV": 2.79}}, {"height_ang": 9.39, "segregation_energy_eV": {"r2SCAN": 0.093}, "r2SCAN": {"without_the_guest": {"stacking": "hexagonal", "neighbours_ang": "3 N at 1.946, 1 N at 1.953", "bader_charge_e": 1.67}, "neighbours_ang": "3 N at 2.043, 1 N at 2.052", "move_off_the_site_ang": 0.02, "bader_charge_e": 2.06, "gap_on_a_mesh_that_misses_the_band_edges_eV": 2.82}}, {"height_ang": -11.35, "role": "the reference", "stands_at_eV": 0.0, "r2SCAN": {"without_the_guest": {"stacking": "hexagonal", "neighbours_ang": "3 N at 1.946, 1 N at 1.953", "bader_charge_e": 1.67}, "neighbours_ang": "3 N at 2.043, 1 N at 2.052", "move_off_the_site_ang": 0.02, "bader_charge_e": 2.05, "gap_on_a_mesh_that_misses_the_band_edges_eV": 2.85}}], "clean_fault_r2SCAN": {"energy_mJ_per_m2": 25.0, "expansion_along_the_normal_ang": 0.005, "volume_for_each_site_ang3": 11.38}, "perfect_crystal_r2SCAN": {"space_group": "P6_3mc (186)", "unstrained_cell_to_which_the_indices_refer": {"a_ang": 3.184, "b_ang": 3.184, "c_ang": 5.184, "alpha": 90.0, "beta": 90.0, "gamma": 120.0}, "bulk_modulus_at_fixed_shape_and_sites_GPa": 197, "unstrained_gap_eV": 2.37}, "structures_r2SCAN": {"about": "The atoms are those nearest the guest, in Å from it, with z along the fault's normal.", "cell_ang": [[9.551, -5.514, 0.0], [0.0, 11.029, 0.0], [-1.592, 0.919, 23.334]], "at_a_height_of_-0.98_ang": ["Sn 0.000 0.000 0.000", "N 1.674 -0.966 -0.661", "N 0.000 1.933 -0.661", "N -1.674 -0.966 -0.661", "N 0.000 0.000 2.054", "N 0.000 0.000 -3.195", "Ga 1.617 -0.934 -2.638", "Ga -1.618 -0.934 -2.638", "Ga 0.000 1.867 -2.638", "Ga 1.625 2.800 0.017", "Ga 3.237 0.007 0.017", "Ga -1.612 -2.807 0.017", "Ga 1.612 -2.807 0.017", "Ga -3.237 0.007 0.017", "Ga -1.625 2.799 0.017", "Ga 0.000 -1.878 2.652", "Ga 1.626 0.938 2.652", "Ga -1.626 0.938 2.652"], "at_the_reference": ["Sn 0.000 0.000 0.000", "N -1.673 -0.966 -0.663", "N 1.673 -0.966 -0.663", "N 0.000 1.932 -0.663", "N 0.000 0.000 2.052", "N 0.000 0.000 -3.197", "Ga -1.617 -0.934 -2.639", "Ga 1.617 -0.934 -2.639", "Ga 0.000 1.868 -2.639", "Ga 1.622 2.800 0.018", "Ga 3.236 0.005 0.018", "Ga -1.614 -2.805 0.018", "Ga 1.614 -2.805 0.018", "Ga -1.623 2.800 0.018", "Ga -3.236 0.005 0.018", "Ga -1.626 -0.939 2.649", "Ga 1.626 -0.939 2.649", "Ga 0.000 1.877 2.649"]}, "run_times": ["r²SCAN relaxation of the perfect crystal, in the DFT code (4 atoms): 12 s on 8 vCPUs (AMD EPYC).", "r²SCAN relaxation of a fault, with single points of it and of the perfect crystal, in the DFT code, 2 runs (18 to 38 atoms): 34 to 127 s each on 16 vCPUs (AMD EPYC).", "a search of a guest's sites and forms on the learned potential PET-MAD (216 atoms): 131 s on 16 vCPUs (AMD EPYC).", "r²SCAN runs of the wide cell without a guest, in the DFT code, 2 runs (216 atoms): 66 to 105 s each on 16 vCPUs (AMD EPYC, Intel Xeon).", "r²SCAN relaxation and single point of a guest at one site, in the DFT code, 6 runs (216 atoms): 370 to 1,083 s each on 16 vCPUs (AMD EPYC, Intel Xeon).", "HSE06 single points on r²SCAN's structures, in the DFT code (216 atoms): 2,222 s on 32 vCPUs (AMD EPYC).", "PBEsol search for the perfect crystal's volume, in the DFT code (4 atoms): 4 s on 8 vCPUs (AMD EPYC).", "PBEsol single points on r²SCAN's structures, in the DFT code, 4 runs (216 atoms): 201 to 424 s each on 16 vCPUs (AMD EPYC 9755, Intel Xeon, Intel Xeon 6975P-C)."]}